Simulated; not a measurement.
{"subject": "Diffusion of B along the (11-23)[1-100] symmetric tilt boundary of Ru (hcp)", "series": ["Solutes and the host's own atoms diffusing along the (11-23)[1-100] symmetric tilt boundary of Ru (hcp), in which the moving element changes", "Diffusion of B along grain boundaries of Ru (hcp), in which the boundary changes", "Diffusion of B along the (11-23)[1-100] symmetric tilt boundary of metals, in which the host changes"], "method": "Plane-wave PAW r²SCAN, at a cutoff of 450 eV, with no spin–orbit coupling, zero-point energy, tunnelling or entropy. The periodic cell has 156 sites and one defect, 9.2 Å from its images. Its size is fixed, as are the atoms at its second boundary, 13.0 Å away. The perfect crystal's cell has 96 sites, and meshes that are about as dense. A learned potential proposed the defect's forms and the hops between them, some of several atoms at once, within about 4.5 Å of the boundary. An optimiser of ours then relaxed on r²SCAN's forces the forms that might be lowest, and the forms and saddles of the lowest routes, aiming at 0.03 eV/Å, on 4 k-points and with a Gaussian smearing of 0.25 eV. Those runs had no spin. Hops in which atoms pass from site to site in a ring round the cell were left out. Each relaxed hop was traced from end to end, in steps that move no atom by more than about 1 Å, so a short one may have no points but its ends and its top. No frequencies were calculated. Each energy is a single point on 25 k-points, with a search for lower electronic states, extrapolated from a smearing of 0.15 eV. There the program solves a few k-points and interpolates to the rest, and the search's trials take a coarser mesh. The other methods are such single points on r²SCAN's deciding structures, on 25 k-points, scaled to their own volume of Ru: PBEsol (360 eV, lengths × 0.9954) and RPBE (360 eV, lengths × 1.0116). Lengths, charges and moments are r²SCAN's. A route is a chain of hops that carries B on without end, at least partly along the named direction, and its migration barrier is its highest point over that defect's lowest form. Each activation energy counts from the lowest state in its own cell, so where the boundary binds the mover it can have a higher one than the crystal and still carry more. An activation energy adds the cost of forming that defect from the lowest state of B in the same cell, with the host's atoms taken from or given to the perfect crystal. B was made to travel only as an interstitial.", "known_errors": "In random cases without a gap, a second search, twice as hard and on another potential, changed the easiest direction's value by 0.03 eV on average (2% of the mean value), and by over 0.1 eV in 4 of 32, and the other direction's by 0.02 eV on average (1% of the mean value), and by over 0.1 eV in 3 of 32. In tests, mostly of metals' grain boundaries, a new search in a cell of about twice the area changed the easiest direction's value by 0.15 eV on average (8% of the mean value), and by over 0.1 eV in 7 of 12, and the other direction's by 0.13 eV on average (6% of the mean value), and by over 0.1 eV in 3 of 11. One ordered boundary or interface at 0 K isn't a real one, which is more disordered and has many routes.", "lab_check": "This sort missed its lab check, of activation energies in metals. Differences between guests in one metal were off by 0.41 eV, or 148% of their measured size. Differences between metals' self-diffusion were off by 0.50 eV, or 54% of their measured size. Most guests' measurements are of the triple product, which includes segregation, and were compared with the route's top over the guest in the perfect crystal. The median of three of our higher-energy boundaries stood for a polycrystal. Each was taken in its easiest direction, though a real polycrystal needs the harder ones too.", "clean_boundary": {"method": "r²SCAN", "crystal": "hcp", "disorientation_deg": 87.18, "energy_J_m2": 1.886, "excess_volume_A": 0.29, "work_of_separation_J_m2": 5.13, "roomiest_hole_radius_A": 2.09, "roomiest_hole_radius_in_the_bulk_A": 1.89, "repeat_in_coincidence_cells": 1, "found_by": "A search of 1,621 trials on interatomic potentials, ranked by the learned PET-MAD, varied the grains' slide, the boundary's number of atoms and its repeat, at the crystal's composition. r²SCAN relaxed the lowest candidates, and this is the lowest of those that ended soundly, or the simplest that ties with it."}, "in_the_perfect_crystal": [{"defect": "B on a site", "searched": {"PET-MAD": {"starts": 5, "forms": 1}, "r²SCAN": {"forms": 1}}, "forms": [{"form": "A", "B": {"neighbours_A": {"Ru": [2.2, 2.2, 2.42, 2.43, 2.51, 2.52]}, "next_atom_beyond_those_A": 2.78, "Voronoi_volume_A3": 12.8, "from_the_nearest_Ru_site_A": 0.63, "Bader_charge_e": -0.16}, "over_the_lowest_form_eV": {"r²SCAN": 0.0}}], "lowest_form_over_the_lowest_state_of_B_here_eV": {"r²SCAN": 1.07, "PBEsol": 1.0, "RPBE": 1.1}}, {"defect": "B as an interstitial", "searched": {"PET-MAD": {"starts": 19, "forms": 2, "paths": 4}, "r²SCAN": {"forms": 1, "paths": 1}}, "forms": [{"form": "A", "B": {"neighbours_A": {"Ru": [2.01, 2.02, 2.02, 2.02, 2.02, 2.02]}, "next_atom_beyond_those_A": 3.33, "Voronoi_volume_A3": 8.2, "Bader_charge_e": -0.12}, "over_the_lowest_form_eV": {"r²SCAN": 0.0}}], "lowest_form_over_the_lowest_state_of_B_here_eV": {"r²SCAN": 0.0, "PBEsol": 0.0, "RPBE": 0.0}, "main_hops": [{"hop": 1, "between_forms": ["A", "A"], "atoms_that_move_A": [["B", 2.13]], "B_at_the_top": {"neighbours_A": {"Ru": [1.87, 1.87, 1.87]}, "next_atom_beyond_those_A": 2.62, "Voronoi_volume_A3": 9.5, "Bader_charge_e": 0.65}, "top_over_its_two_ends_eV": {"r²SCAN": [1.75, 1.75]}, "top_over_the_lowest_form_eV": {"r²SCAN": 1.75}}], "lowest_route_in_any_direction": {"hops_in_a_repeat": 2, "repeat_A": 4.26, "highest_hop": 1, "migration_barrier_eV": {"r²SCAN": 1.75, "PBEsol": 1.81, "RPBE": 1.67}}}], "at_the_boundary": [{"defect": "B on a site", "searched": {"PET-MAD": {"starts": 25, "forms": 12}, "r²SCAN": {"forms": 1}}, "forms": [{"form": "A", "B": {"height_A": 0.14, "neighbours_A": {"Ru": [2.21, 2.27, 2.31, 2.35, 2.38, 2.38, 2.4, 2.55]}, "next_atom_beyond_those_A": 3.27, "Voronoi_volume_A3": 12.0, "from_the_nearest_Ru_site_A": 1.25, "Bader_charge_e": -0.2}, "over_the_lowest_form_eV": {"r²SCAN": 0.0}}], "lowest_form_over_the_lowest_state_of_B_here_eV": {"r²SCAN": 1.3, "PBEsol": 1.42, "RPBE": 1.3}}, {"defect": "B as an interstitial", "searched": {"PET-MAD": {"starts": 83, "forms": 11, "paths": 62}, "r²SCAN": {"forms": 2, "paths": 3}}, "forms": [{"form": "A", "B": {"height_A": 0.0, "neighbours_A": {"Ru": [2.14, 2.14, 2.19, 2.2, 2.24, 2.24, 2.45, 2.45]}, "next_atom_beyond_those_A": 2.94, "Voronoi_volume_A3": 9.4, "Bader_charge_e": -0.18}, "over_the_lowest_form_eV": {"r²SCAN": 0.0}}, {"form": "B", "B": {"height_A": 0.12, "neighbours_A": {"Ru": [2.08, 2.09, 2.1, 2.28, 2.28, 2.3, 2.39]}, "next_atom_beyond_those_A": 2.93, "Voronoi_volume_A3": 10.0, "Bader_charge_e": -0.14}, "over_the_lowest_form_eV": {"r²SCAN": 0.24}}], "lowest_form_over_the_lowest_state_of_B_here_eV": {"r²SCAN": 0.0, "PBEsol": 0.0, "RPBE": 0.0}, "main_hops": [{"hop": 1, "between_forms": ["A", "A"], "atoms_that_move_A": [["B", 4.7]], "B_at_the_top": {"height_A": 0.0, "neighbours_A": {"Ru": [1.96, 2.06, 2.07, 2.24, 2.24]}, "next_atom_beyond_those_A": 2.83, "Voronoi_volume_A3": 11.2, "Bader_charge_e": 0.05}, "top_over_its_two_ends_eV": {"r²SCAN": [1.25, 1.25]}, "top_over_the_lowest_form_eV": {"r²SCAN": 1.25}}, {"hop": 2, "between_forms": ["B", "A"], "atoms_that_move_A": [["B", 5.2]], "B_at_the_top": {"height_A": 1.19, "neighbours_A": {"Ru": [2.03, 2.03, 2.04, 2.08]}, "next_atom_beyond_those_A": 2.33, "Voronoi_volume_A3": 10.4, "Bader_charge_e": -0.03}, "top_over_its_two_ends_eV": {"r²SCAN": [1.3, 1.55]}, "top_over_the_lowest_form_eV": {"r²SCAN": 1.55}}, {"hop": 3, "between_forms": ["A", "B"], "atoms_that_move_A": [["B", 3.19]], "B_at_the_top": {"height_A": 0.56, "neighbours_A": {"Ru": [1.93, 1.97, 2.16, 2.2, 2.25]}, "next_atom_beyond_those_A": 2.95, "Voronoi_volume_A3": 11.2, "Bader_charge_e": 0.06}, "top_over_its_two_ends_eV": {"r²SCAN": [1.56, 1.32]}, "top_over_the_lowest_form_eV": {"r²SCAN": 1.56}}], "lowest_route_along_[1-100]": {"hops_in_a_repeat": 1, "repeat_A": {"[1-100]": 4.68, "[11-2-2]": 0.0}, "highest_hop": 1, "migration_barrier_eV": {"r²SCAN": 1.25, "PBEsol": 1.42, "RPBE": 1.21}}, "lowest_route_along_[11-2-2]": {"hops_in_a_repeat": 2, "repeat_A": {"[1-100]": 2.34, "[11-2-2]": 5.88}, "highest_hop": 3, "migration_barrier_eV": {"r²SCAN": 1.56, "PBEsol": 1.72, "RPBE": 1.49}}}], "result": {"in the perfect crystal": {"carried_in_r²SCAN_by": "B as an interstitial", "activation_energy_eV": {"r²SCAN": 1.75, "PBEsol": 1.81, "RPBE": 1.67}}, "along [1-100]": {"carried_in_r²SCAN_by": "B as an interstitial", "activation_energy_eV": {"r²SCAN": 1.25, "PBEsol": 1.42, "RPBE": 1.21}}, "along [11-2-2]": {"carried_in_r²SCAN_by": "B as an interstitial", "activation_energy_eV": {"r²SCAN": 1.56, "PBEsol": 1.72, "RPBE": 1.49}}, "segregation_energy_eV_negative_if_bound": {"r²SCAN": -2.09, "PBEsol": -2.26, "RPBE": -1.93}, "easiest_top_over_the_lowest_state_in_the_perfect_crystal_eV": {"r²SCAN": -0.84, "PBEsol": -0.84, "RPBE": -0.73}, "easiest_direction_less_the_perfect_crystal_eV": {"r²SCAN": -0.51, "PBEsol": -0.39, "RPBE": -0.46}, "agreement": "The methods agree on the sign. In r²SCAN, PBEsol and RPBE the activation energy is lower along the boundary. They span 0.12 eV, or 24% of the largest.", "with_the_segregation_energy_counted": {"about": "That difference plus the segregation energy is the change in the activation energy of the flux of B, while it's dilute and in equilibrium with the perfect crystal. A strongly bound one soon fills its sites, and then gains less.", "easiest_direction_less_the_perfect_crystal_eV": {"r²SCAN": -2.59, "PBEsol": -2.65, "RPBE": -2.39}, "agreement": "The methods agree on the sign. In r²SCAN, PBEsol and RPBE that flux has a lower activation energy along the boundary. They span 0.26 eV, or 10% of the largest."}, "log10_rates": {"about": "The common logarithm of (kT/h) exp(−E/kT), per second, with that activation energy as E. The prefactor is assumed, and entropies and correlation are left out, so it may be off by a few powers of ten.", "at_100_C": {"easiest direction": {"r²SCAN": -4.0, "PBEsol": -6.3, "RPBE": -3.5, "spread": 2.8}, "perfect crystal": {"r²SCAN": -10.7, "PBEsol": -11.6, "RPBE": -9.7, "spread": 1.9}}, "at_400_C": {"easiest direction": {"r²SCAN": 3.8, "PBEsol": 2.5, "RPBE": 4.1, "spread": 1.6}, "perfect crystal": {"r²SCAN": 0.0, "PBEsol": -0.4, "RPBE": 0.6, "spread": 1.0}}}}, "structures": {"of": "B as an interstitial, at the boundary, relaxed in r²SCAN", "cell_A": [[7.0255, -5.8839, 0.0], [7.0255, 5.8839, 0.0], [0.0, 0.0, 26.038]], "boundary_at_z_A": 13.02, "symbols": "Ru Ru Ru Ru Ru Ru Ru Ru Ru Ru Ru Ru Ru Ru Ru Ru Ru Ru Ru Ru Ru Ru Ru Ru Ru Ru Ru Ru Ru Ru Ru Ru Ru Ru Ru Ru Ru Ru Ru Ru Ru Ru Ru Ru Ru Ru Ru Ru Ru Ru Ru Ru Ru Ru Ru Ru Ru Ru Ru Ru Ru Ru Ru Ru Ru Ru Ru Ru Ru Ru Ru Ru Ru Ru Ru Ru Ru Ru Ru Ru Ru Ru Ru Ru Ru Ru Ru Ru Ru Ru Ru Ru Ru Ru Ru Ru Ru Ru Ru Ru Ru Ru Ru Ru Ru Ru Ru Ru Ru Ru Ru Ru Ru Ru Ru Ru Ru Ru Ru Ru Ru Ru Ru Ru Ru Ru Ru Ru Ru Ru Ru Ru Ru Ru Ru Ru Ru Ru Ru Ru Ru Ru Ru Ru Ru Ru Ru Ru Ru Ru Ru Ru Ru Ru Ru Ru B", "lowest_form_A": [[2.34, 2.72, 0.0], [1.21, 0.24, 0.58], [-0.11, 3.74, 1.21], [3.74, 1.25, 1.69], [0.95, 1.25, 24.35], [0.11, 3.74, 24.83], [3.48, 0.24, 25.46], [7.02, 2.72, 0.0], [5.89, 0.24, 0.58], [4.57, 3.74, 1.21], [8.42, 1.25, 1.69], [5.63, 1.25, 24.35], [4.79, 3.74, 24.83], [8.16, 0.24, 25.46], [11.71, 2.72, 0.0], [10.58, 0.24, 0.58], [9.26, 3.74, 1.21], [13.1, 1.25, 1.69], [10.31, 1.25, 24.35], [9.48, 3.74, 24.83], [12.84, 0.24, 25.46], [2.17, 4.59, 2.03], [1.37, 2.13, 2.55], [-0.18, 5.55, 3.08], [-0.97, 3.1, 3.59], [-0.17, 0.61, 4.07], [1.38, 4.01, 4.54], [2.16, 1.54, 5.03], [-0.96, 4.96, 5.52], [-0.18, 2.48, 6.01], [3.72, -0.0, 6.5], [2.17, 3.4, 6.99], [1.38, 0.93, 7.48], [-0.19, 4.34, 7.97], [3.72, 1.87, 8.47], [2.17, 5.27, 8.94], [1.37, 2.79, 9.41], [2.14, 0.35, 9.92], [-0.97, 3.76, 10.42], [-0.17, 1.28, 10.96], [1.37, 4.64, 11.34], [2.22, 2.14, 11.81], [-1.07, 5.63, 12.37], [-0.02, 3.13, 13.0], [1.13, 5.62, 13.63], [2.45, 2.17, 14.24], [-1.37, 4.63, 14.77], [0.17, 1.28, 15.06], [0.97, 3.76, 15.58], [2.51, 0.33, 16.12], [3.31, 2.78, 16.63], [2.51, 5.27, 17.11], [0.96, 1.87, 17.57], [0.18, 4.34, 18.07], [3.3, 0.93, 18.57], [2.52, 3.4, 19.05], [0.96, -0.0, 19.54], [0.17, 2.48, 20.03], [0.96, 4.96, 20.52], [2.52, 1.54, 21.01], [-1.38, 4.01, 21.51], [0.17, 0.61, 21.96], [0.97, 3.1, 22.45], [0.18, 5.55, 22.96], [3.31, 2.13, 23.48], [2.51, 4.59, 24.01], [6.86, 4.59, 2.03], [6.06, 2.13, 2.55], [4.51, 5.55, 3.08], [3.72, 3.1, 3.59], [4.52, 0.61, 4.07], [6.06, 4.01, 4.53], [6.84, 1.54, 5.02], [3.73, 4.96, 5.52], [4.51, 2.48, 6.01], [8.4, 0.0, 6.5], [6.85, 3.4, 6.99], [6.07, 0.93, 7.47], [4.5, 4.34, 7.97], [8.4, 1.87, 8.47], [6.85, 5.27, 8.93], [6.05, 2.79, 9.41], [6.85, 0.34, 9.92], [3.71, 3.75, 10.45], [4.51, 1.29, 10.97], [6.05, 4.64, 11.33], [6.91, 2.17, 11.8], [3.55, 5.62, 12.42], [4.68, 3.14, 13.02], [5.81, 5.61, 13.63], [7.14, 2.13, 14.23], [3.31, 4.63, 14.71], [4.85, 1.29, 15.07], [5.66, 3.74, 15.59], [7.22, 0.35, 16.12], [7.99, 2.79, 16.62], [7.19, 5.27, 17.1], [5.64, 1.87, 17.57], [4.87, 4.33, 18.07], [7.98, 0.93, 18.56], [7.2, 3.4, 19.05], [5.65, -0.0, 19.54], [4.86, 2.47, 20.03], [5.64, 4.95, 20.52], [7.21, 1.54, 21.01], [3.3, 4.01, 21.5], [4.85, 0.61, 21.97], [5.65, 3.1, 22.45], [4.86, 5.55, 22.96], [7.99, 2.13, 23.48], [7.19, 4.59, 24.01], [11.54, 4.59, 2.03], [10.74, 2.13, 2.55], [9.19, 5.55, 3.08], [8.4, 3.1, 3.59], [9.2, 0.61, 4.07], [10.75, 4.01, 4.53], [11.53, 1.54, 5.02], [8.41, 4.96, 5.52], [9.19, 2.48, 6.01], [13.08, -0.0, 6.5], [11.53, 3.4, 6.99], [10.74, 0.92, 7.47], [9.18, 4.35, 7.97], [13.08, 1.87, 8.46], [11.54, 5.27, 8.91], [10.74, 2.78, 9.41], [11.52, 0.31, 9.9], [8.39, 3.77, 10.46], [9.19, 1.29, 10.98], [10.73, 4.64, 11.27], [11.6, 2.1, 11.77], [8.23, 5.63, 12.42], [9.38, 3.13, 13.03], [10.43, 5.62, 13.67], [11.82, 2.09, 14.27], [8.0, 4.64, 14.7], [9.53, 1.28, 15.08], [10.33, 3.75, 15.62], [11.9, 0.31, 16.14], [12.67, 2.78, 16.63], [11.88, 5.27, 17.13], [10.33, 1.86, 17.58], [9.55, 4.34, 18.07], [12.67, 0.92, 18.57], [11.88, 3.4, 19.05], [10.33, -0.0, 19.54], [9.54, 2.48, 20.03], [10.32, 4.95, 20.52], [11.89, 1.54, 21.02], [7.99, 4.01, 21.5], [9.54, 0.61, 21.97], [10.33, 3.1, 22.45], [9.54, 5.55, 22.96], [12.68, 2.12, 23.48], [11.88, 4.59, 24.01], [-2.35, 3.9, 13.02]], "top_of_the_easiest_route_A": [[2.34, 2.72, 0.0], [1.21, 0.24, 0.58], [-0.11, 3.74, 1.21], [3.74, 1.25, 1.69], [0.95, 1.25, 24.35], [0.11, 3.74, 24.83], [3.48, 0.24, 25.46], [7.02, 2.72, 0.0], [5.89, 0.24, 0.58], [4.57, 3.74, 1.21], [8.42, 1.25, 1.69], [5.63, 1.25, 24.35], [4.79, 3.74, 24.83], [8.16, 0.24, 25.46], [11.71, 2.72, 0.0], [10.58, 0.24, 0.58], [9.26, 3.74, 1.21], [13.1, 1.25, 1.69], [10.31, 1.25, 24.35], [9.48, 3.74, 24.83], [12.84, 0.24, 25.46], [2.18, 4.59, 2.03], [1.38, 2.13, 2.55], [-0.17, 5.55, 3.08], [-0.95, 3.1, 3.59], [-0.15, 0.61, 4.07], [1.4, 4.01, 4.53], [2.18, 1.54, 5.02], [-0.93, 4.96, 5.52], [-0.15, 2.48, 6.01], [3.75, -0.0, 6.5], [2.19, 3.4, 6.98], [1.42, 0.92, 7.46], [-0.15, 4.34, 7.98], [3.75, 1.87, 8.4], [2.19, 5.26, 8.94], [1.42, 2.77, 9.39], [2.24, 0.32, 9.91], [-0.92, 3.74, 10.49], [-0.13, 1.25, 10.86], [1.47, 4.55, 11.34], [2.29, 2.09, 11.8], [-1.32, 6.19, 12.75], [-0.0, 2.66, 13.02], [1.31, 6.18, 13.29], [2.42, 2.14, 14.24], [-1.48, 4.55, 14.7], [0.12, 1.25, 15.17], [0.91, 3.74, 15.55], [2.47, 0.34, 16.15], [3.26, 2.8, 16.62], [2.46, 5.27, 17.08], [0.93, 1.9, 17.59], [0.14, 4.34, 18.06], [3.27, 0.92, 18.56], [2.49, 3.4, 19.05], [0.94, -0.0, 19.54], [0.15, 2.48, 20.03], [0.93, 4.96, 20.51], [2.5, 1.54, 21.02], [-1.4, 4.01, 21.51], [0.15, 0.61, 21.97], [0.95, 3.1, 22.45], [0.17, 5.55, 22.96], [3.3, 2.13, 23.49], [2.51, 4.59, 24.01], [6.86, 4.59, 2.02], [6.06, 2.13, 2.55], [4.51, 5.55, 3.07], [3.73, 3.1, 3.58], [4.53, 0.6, 4.07], [6.08, 4.01, 4.53], [6.86, 1.54, 5.02], [3.75, 4.96, 5.52], [4.54, 2.48, 6.0], [8.43, -0.0, 6.5], [6.88, 3.4, 6.97], [6.1, 0.92, 7.5], [4.53, 4.34, 7.96], [8.44, 1.86, 8.46], [6.89, 5.28, 8.91], [6.1, 2.8, 9.39], [6.88, 0.34, 9.98], [3.75, 3.73, 10.44], [4.54, 1.32, 10.84], [6.08, 4.66, 11.31], [7.0, 2.27, 11.78], [3.67, 5.57, 12.32], [4.72, 3.07, 13.01], [5.8, 5.58, 13.66], [7.04, 2.27, 14.26], [3.24, 4.65, 14.64], [4.81, 1.24, 15.11], [5.56, 3.77, 15.62], [7.16, 0.34, 16.06], [7.94, 2.8, 16.65], [7.15, 5.27, 17.13], [5.61, 1.86, 17.58], [4.82, 4.33, 18.08], [7.94, 0.92, 18.54], [7.17, 3.4, 19.07], [5.62, -0.0, 19.54], [4.83, 2.48, 20.03], [5.62, 4.96, 20.52], [7.19, 1.54, 21.02], [3.28, 4.01, 21.51], [4.84, 0.6, 21.97], [5.64, 3.1, 22.45], [4.85, 5.55, 22.96], [7.99, 2.13, 23.49], [7.19, 4.59, 24.02], [11.54, 4.59, 2.03], [10.75, 2.13, 2.55], [9.2, 5.55, 3.07], [8.41, 3.1, 3.59], [9.21, 0.61, 4.07], [10.76, 4.01, 4.53], [11.54, 1.54, 5.02], [8.43, 4.96, 5.51], [9.22, 2.48, 6.01], [13.11, -0.01, 6.5], [11.56, 3.4, 6.99], [10.77, 0.92, 7.48], [9.22, 4.33, 7.96], [13.12, 1.9, 8.45], [11.58, 5.27, 8.96], [10.78, 2.8, 9.42], [11.58, 0.34, 9.89], [8.49, 3.78, 10.42], [9.24, 1.24, 10.93], [10.81, 4.65, 11.4], [11.63, 2.15, 11.8], [8.24, 5.59, 12.39], [9.33, 3.08, 13.03], [10.38, 5.57, 13.72], [11.75, 2.09, 14.24], [7.96, 4.66, 14.73], [9.51, 1.31, 15.2], [10.3, 3.73, 15.6], [11.81, 0.32, 16.14], [12.62, 2.77, 16.65], [11.86, 5.26, 17.1], [10.29, 1.88, 17.64], [9.52, 4.34, 18.08], [12.63, 0.92, 18.58], [11.86, 3.4, 19.06], [10.3, -0.0, 19.54], [9.51, 2.48, 20.04], [10.3, 4.96, 20.52], [11.87, 1.54, 21.02], [7.97, 4.01, 21.51], [9.52, 0.6, 21.97], [10.32, 3.1, 22.45], [9.54, 5.55, 22.96], [12.67, 2.13, 23.49], [11.87, 4.59, 24.01], [-0.0, 4.62, 13.02]]}, "run_times": ["search for forms and paths on the learned potential PET-MAD, 9 runs (96 to 157 atoms): 2 to 403 s each on 8 vCPUs (AMD EPYC, Intel Xeon).", "search for forms and paths on the learned potential PET-MAD (157 atoms): 1,676 s on 16 vCPUs (AMD EPYC).", "force constants on the learned potential PET-MAD, from which DFT's optimiser starts, 4 runs (156 to 157 atoms): 44 to 164 s each on 8 vCPUs (AMD EPYC, Intel Xeon).", "r²SCAN relaxations of forms, paths and saddles in the DFT code, 4 runs (156 to 157 atoms): 14 to 133 s each on one H100.", "r²SCAN single point, with a search for lower electronic states, in the DFT code, 7 runs (156 to 157 atoms): 45 to 58 s each on one H100.", "PBEsol stresses of the perfect crystal, for its lattice, in the DFT code (2 atoms): 13 s on 16 vCPUs (AMD EPYC).", "PBEsol single point, with a search for lower electronic states, in the DFT code, 6 runs (156 to 157 atoms): 26 to 35 s each on one H100.", "RPBE stresses of the perfect crystal, for its lattice, in the DFT code (2 atoms): 13 s on 16 vCPUs (AMD EPYC).", "RPBE single point, with a search for lower electronic states, in the DFT code, 5 runs (156 to 157 atoms): 26 to 31 s each on one H100.", "RPBE single point, with a search for lower electronic states, in the DFT code (156 atoms): 25 s on one H200.", "r²SCAN relaxations of forms, paths and saddles in the DFT code, 3 runs (96 to 97 atoms): 165 to 523 s each on 8 vCPUs (AMD EPYC, Intel Xeon).", "r²SCAN single point, with a search for lower electronic states, in the DFT code, 4 runs (96 to 97 atoms): 660 to 737 s each on 8 vCPUs (AMD EPYC).", "PBEsol single point, with a search for lower electronic states, in the DFT code, 4 runs (96 to 97 atoms): 238 to 326 s each on 8 vCPUs (AMD EPYC).", "RPBE single point, with a search for lower electronic states, in the DFT code, 4 runs (96 to 97 atoms): 251 to 402 s each on 8 vCPUs (AMD EPYC)."]}